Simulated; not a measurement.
{"formula": "Sc4In3Ge", "space_group": "Pmm2", "property": "orbital make-up of the electronic states", "method": {"name": "r²SCAN, with Löwdin's projections of the states", "program": "our DFT code", "known_error": "In our tests on 61 crystals, our DFT code and VASP agreed within 0.05 eV on a centre and 1 point on a share nine times in ten, but another choice of orbitals often changes a share by 10 to 60% of itself, and typically moves a centre by 0.1 eV, or by 0.3 for an early metal's d and 0.7 for a metal's p."}, "notes": ["Our DFT code projects the states on free atoms' orbitals, made orthogonal by Löwdin's method, and our own script averages over energy, so counts and shares are approximate.", "A shell's centre is the mean energy of the middle 80% of its filled states, over all its element's atoms, and its marks are the means around their 10% and 90% points. Its count includes its share of the bonds, so a formally empty shell has one too.", "Energies are from the Fermi level, and states are counted down to −17 eV. A shell may have gaps between its marks, so its centre is a mean and needn't be a level. Weight in a distant band can pull a mark far out, and the centre too.", "Densities of states are of both spins, and are converged to about 5%, except beside narrow peaks and in dips. Those at the Fermi level are averaged over about 0.1 eV, so beside a steep edge they take in its tail.", "The rest of the states lies in shells that aren't named, such as most elements' outer s, or in no orbital, as between the atoms. Most metals' empty p shells aren't projected on, so their neighbours' counts and shares take in part of that weight.", "The d shell of Sc is wide enough to take in part of the neighbours' states, so its weight in the filled states and at the Fermi level can be too high.", "These states are calculated without spin–orbit coupling, which would split In 5p."], "structure": {"cell": {"a": 4.046, "b": 4.253, "c": 10.652}, "sites": [["Sc", "1a", 0, 0, 0], ["Sc", "1b", 0, 0.5, 0.497], ["Sc", "1c", 0.5, 0, 0.2579], ["Sc", "1d", 0.5, 0.5, 0.7778], ["In", "1a", 0, 0, 0.7257], ["In", "1b", 0, 0.5, 0.2178], ["In", "1c", 0.5, 0, 0.5385], ["Ge", "1d", 0.5, 0.5, 0.0409]], "relaxed_in": "r²SCAN", "starting_structure": "a guess, made by putting other elements into a known structure and scaling its cell"}, "values": {"filled_shells": {"Sc 3d": {"electrons_per_atom": 1.8, "centre_eV": -1.36, "lower_mark_eV": -4.8, "upper_mark_eV": -0.1}, "In 5s": {"electrons_per_atom": 1.2, "centre_eV": -5.72, "lower_mark_eV": -8.3, "upper_mark_eV": -2.4}, "In 5p": {"electrons_per_atom": 2.5, "centre_eV": -2.22, "lower_mark_eV": -6.2, "upper_mark_eV": -0.6}, "Ge 4s": {"electrons_per_atom": 1.4, "centre_eV": -8.6, "lower_mark_eV": -9.9, "upper_mark_eV": -4.8}, "Ge 4p": {"electrons_per_atom": 3.3, "centre_eV": -2.59, "lower_mark_eV": -5.4, "upper_mark_eV": -1.1}}, "states_at_the_fermi_level_per_eV_per_atom": 0.82, "mean_states_per_eV_per_atom_in_ranges_from_the_fermi_level": {"−1.5 to 0 eV": 0.7, "−0.3 to 0 eV": 0.82, "0 to 0.3 eV": 0.74, "0 to 1.5 eV": 0.67}, "shares_at_the_fermi_level_percent": {"Sc 3d": 75, "In 5p": 17, "Ge 4p": 3, "In 5s": 1, "the rest": 4}, "states_at_the_fermi_level_per_eV_per_atom_of_its_element": {"Sc 3d": 1.22, "In 5s": 0.015, "In 5p": 0.37, "Ge 4s": 0.01, "Ge 4p": 0.19}}, "ground_state": {"method": "r²SCAN", "program": "our DFT code", "energy_above_hull_meV_per_atom": 123, "magnetic_order": "none"}, "notes_on_the_results": {"notes": ["Within 1.5 eV of the Fermi level the density of states, per eV and atom and averaged over about 0.1 eV, is highest (0.85) at the lower end of that range. Within 1.5 eV of the Fermi level it is lowest (0.51) at −0.65 eV."]}, "run_times": {"this_property": ["Our DFT code, r²SCAN single point with density of states (8 atoms, 288 k-points, 1,792-point k-mesh for the density of states): 44 s on 16 vCPUs (AMD EPYC)."]}}